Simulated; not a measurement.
{"formula": "Ba5NbN5", "space_group": "Pbcm", "property": "effective masses", "method": {"name": "r²SCAN without spin–orbit coupling or phonons, as the bare bands' conductivity masses, averaged over each edge's carriers at 300 K", "program": "The DFT code and BoltzTraP2 26.3.1", "known_error": "We have no test on bands as narrow as its holes', whose masses depend strongly on the functional, and whose real carriers often hop as small polarons, while in our tests the electrons' masses of 12 semiconductors were 8% off HSE06's."}, "notes": ["A carrier's mass is the harmonic mean over directions.", "The distance to the next band is the least at one k-point, among the states within 0.1 eV of the edge.", "Coordinates of k are in the reciprocal axes of the conventional cell.", "The remaining notes are on the crystal's structure and ground state.", "The gap in r²SCAN is typically 20 to 30% too narrow, by our tests."], "values": {"electron_mass_mₑ": 0.53, "electron_masses_by_direction_mₑ": {"along b": 0.43, "along c": 0.54, "along a": 0.66}, "electron_density_of_states_mass_mₑ": 0.51, "effective_density_of_conduction_states_at_300_K_per_cm3": 9.2e+18, "conduction_bottom_at": "Γ", "distance_to_the_next_conduction_band_eV": 0.21, "hole_mass_mₑ": 3.9, "hole_masses_by_direction_mₑ": {"along c": 2.1, "along a": 4.2, "along b": 15}, "hole_density_of_states_mass_mₑ": 4.2, "effective_density_of_valence_states_at_300_K_per_cm3": 2.2e+20, "valence_top_at": "near k = (0.4, 0, 0)", "distance_to_the_next_valence_band_eV": 0.0}, "structure": {"cell": {"a": 6.752, "b": 18.856, "c": 7.676}, "sites": [["Ba", "4c", 0.0381, 0.25, 0], ["Ba", "4d", 0.1914, 0.0793, 0.25], ["Ba", "4d", 0.4943, 0.2342, 0.25], ["Ba", "8e", 0.278, 0.5728, 0.0077], ["Nb", "4d", 0.2846, 0.409, 0.25], ["N", "4d", 0.0216, 0.4553, 0.25], ["N", "4d", 0.1563, 0.6825, 0.25], ["N", "4d", 0.4808, 0.485, 0.25], ["N", "8e", 0.3467, 0.1491, 0.5421]], "relaxed_in": "r²SCAN", "starting_structure": "a guess, made by putting other elements into another crystal's structure, and relaxing or resizing it with learned potentials"}, "ground_state": {"method": "r²SCAN", "program": "dft", "energy_above_hull_meV_per_atom": 2, "magnetic_order": "none"}, "run_times": {"this_property": ["r²SCAN single point with band energies, 6 runs (44 atoms, 12 k-points): from 20 s (bands at 18 k-points) to 2.5 min (bands at 320 k-points) on 16 vCPUs (AMD EPYC), summing to 7.4 min.", "r²SCAN single point with band energies (44 atoms, 12 k-points, bands at 1 k-point): 21 s on 4 vCPUs (Intel Xeon).", "BoltzTraP2, band interpolation and Boltzmann transport (44 atoms, 13 bands, 238 irreducible k-points): 6 s on 4 vCPUs (Intel Xeon).", "Together these used 2.0 vCPU-hours."]}}